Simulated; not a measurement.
{"material": "R-3c GaBO₃(10-11) on Fm-3m GeTe(100)", "family": "junctions of semiconductors and insulators", "design": {"substrate": "GeTe Fm-3m", "film": "GaBO3", "fit": 1}, "method": "One abrupt interface between two stoichiometric slabs in vacuum, at 0 K, with the film strained to the substrate. Indices are on the axes of each space group's standard setting. Each crystal was relaxed beforehand in r²SCAN+rVV10 in VASP. The learned potential PET-MAD ranked its faces and endings, and with D3 chose the arrangement, and but for magnetic metals and some other magnets set the film's thinning and inner displacements and each slab's far face, which DFT holds as they are. r²SCAN+rVV10 in our DFT code (PAW, 480 eV, dipole correction) relaxed up to 6 Å on each side of the interface, and the same atoms of each slab alone, for up to three pairs of endings. The values are those of the pair with the highest work of separation less the cost of its two cuts, which is the potential's less what the bare slabs gain in DFT. Band edges are those of the unstrained bulk crystals in HSE06, plus any spin–orbit shift from r²SCAN in VASP, lined up by the atoms' potentials in each slab's middle, and followed to the interface along any field there.", "check_against_measurements": {"summary": "The valence offsets were compared with published measurements on 103 pairs, whatever face was measured, and the conduction offsets on 40, many of them derived from measured gaps. They were 0.91 and 0.93 eV off (root mean square). Half of the valence offsets were within 0.38 eV, but 19 missed by over 1 eV, and the worst by 3.9 eV. Sorted afterwards, those with a face that is said to be made neutral by a partly filled plane, or with a warning of a field, did no better than predicting no change, and those with a gap of over 6 eV were about 1.2 eV off. The work and the dipole are unchecked. About a fifth of the library was added after this comparison: most of its magnets, ordered alloys and semimetals, every crystal of over 24 atoms, and those with Pr, Nd or a noble gas.", "properties": {"valence offset": {"bar": "missed, with a mean error in a change of 0.92 eV, against a bar of 0.35 and 1.76 for predicting no change", "least_change_taken_as_resolved": "0.95 eV"}, "conduction offset": {"bar": "missed, with a mean error in a change of 0.70 eV, against a bar of 0.35 and 1.42 for predicting no change", "least_change_taken_as_resolved": "0.95 eV"}}}, "known_limit": "Our DFT code often warns that a k-mesh, which is shifted off Γ, lacks the crystal's symmetry. For 107 bulk crystals with that warning, the HSE06 gaps were within 0.1 eV of VASP's. Its effect on the slabs is untested.", "warnings": ["Spin–orbit coupling may close or invert GeTe's gap, which these edges don't allow for, so they may be out by a few tenths of an eV.", "Nothing tests how far the two crystals would react in time, or whether this interface could be grown. Other faces, endings or oxygen contents can give very different values."], "caution": "Some of these results are doubtful; see the notes after them.", "substrate": {"formula": "GeTe", "space_group": "Fm-3m", "lattice_lengths_A": [5.945, 5.945, 5.945], "face": "(100)", "cells_in_the_ending": 1, "outer_planes_before_relaxing": "GeTe, GeTe at 3.0 Å", "on_the_relaxed_bare_face": "each element's outermost atom lies at a depth of 0.0 Å for Te and 0.2 Å for Ge", "hse06_gap_eV": 0.28, "r2scan_rvv10_gap_without_spin_orbit_coupling_eV": 0.12, "spin_orbit_coupling_included": true, "bare_ionisation_energy_eV": 4.34, "bare_electron_affinity_eV": 4.05}, "film": {"formula": "GaBO3", "space_group": "R-3c", "lattice_lengths_A": [4.572, 4.572, 14.143], "face": "(10-11)", "cells_in_the_ending": 2, "outer_planes_before_relaxing": "GaO₂, B₂O₂ at 1.1 Å, Ga₂O₂ at 2.0 Å, O₂ at 2.3 Å", "on_the_relaxed_bare_face": "each element's outermost atom lies at a depth of 0.0 Å for O, 0.5 Å for Ga and 1.0 Å for B", "note": "The lattice lengths are the unstrained crystal's, and the bare levels the strained film's.", "hse06_gap_eV": 6.31, "r2scan_rvv10_gap_without_spin_orbit_coupling_eV": 5.06, "spin_orbit_coupling_included": true, "bare_ionisation_energy_eV": 9.0, "bare_electron_affinity_eV": 2.69}, "fit": "4 cells of GaBO₃(10-11) on 5 of GeTe(100), with [10-1-2] along [01-3], in 88.3 Å² and 260 atoms; the film is strained by +2.8% and −4.0% in the plane and +0.3% along its normal", "values": {"valence_offset_eV": -4.74, "conduction_offset_eV": 1.29, "work_of_separation_J_per_m2": 0.41, "shortest_distance_across_A": 1.84, "interface_dipole_eV": -0.07, "alignment": "straddling (type I), with the lower conduction edge in GeTe and the higher valence edge in GeTe"}, "standard_errors": {}, "definitions": {"valence_offset_eV": "The film's valence edge less the substrate's.", "conduction_offset_eV": "The film's conduction edge less the substrate's.", "work_of_separation_J_per_m2": "The energy to part the interface into two relaxed slabs, with the film still strained.", "shortest_distance_across_A": "The shortest distance between an atom of the substrate and one of the film.", "interface_dipole_eV": "How far joining raises the film's levels against the substrate's, from where a common vacuum level puts them."}, "search": ["the learned potential PET-MAD, with D3's dispersion, relaxed 32 placings, and has a work of separation of 0.58 J/m² for this one", "GeTe ends, before relaxing and in one cell of its face, in GeTe, GeTe at 3.0 Å", "GaBO₃(10-11) is made neutral by a partly filled outer plane, and ends, before relaxing and in 2 cells of its face, in GaO₂, B₂O₂ at 1.1 Å, Ga₂O₂ at 2.0 Å, O₂ at 2.3 Å"], "other_endings": [], "bonding": "shortest distance across 1.84 Å (O–Ge, the film's atom first); contacts within 1.17 times their covalent radii and 0.7 Å of both atoms' shortest: O–Ge 2.3 per nm² at 1.84–1.85 Å, Ga–Ge 1.1 per nm² at 2.53 Å, Ga–Te 1.1 per nm² at 2.53 Å", "structure": {"cell_A": [[4.204, 8.407, 0.0], [-8.407, 4.204, 0.0], [0.0, 0.0, 53.76]], "symbols": "Ge Te Ge Te Ge Te Ge Te Ge Te Ge Te Ge Te Ge Te Ge Te Ge Te Ge Te Ge Te Ge Te Ge Te Ge Te Ge Te Ge Te Ge Te Ge Te Ge Te Ge Te Ge Te Ge Te Ge Te Ge Te Ge Te Ge Te Ge Te Ge Te Ge Te Ge Te Ge Te Ge Te Ge Te Ge Te Ge Te Ge Te Ge Te Ge Te Ge Te O O Ga B O B O O O Ga Ga O O B O B O O O Ga Ga O O B O B O O O Ga Ga O O B O B O O O Ga Ga O O B O B O O O Ga Ga O O B O B O O O Ga Ga O O B O B O O O Ga Ga O O B O B O O O Ga Ga O O B O B O Ga O O O O Ga B O B O O O Ga Ga O O B O B O O O Ga Ga O O B O B O O O Ga Ga O O B O B O O O Ga Ga O O B O B O O O Ga Ga O O B O B O O O Ga Ga O O B O B O O O Ga Ga O O B O B O O O Ga Ga O O B O B O Ga O O", "substrate_atoms": 80, "positions_from_the_learned_potential_A": [[-2.1, 6.47, 6.7], [-4.2, 4.08, 6.53], [-4.21, 4.3, 9.36], [-2.1, 6.2, 9.48], [-2.1, 6.31, 12.51], [-4.2, 4.2, 12.51], [-4.2, 4.2, 15.48], [-2.1, 6.31, 15.48], [-2.1, 6.31, 18.45], [-4.2, 4.2, 18.45], [-4.2, 4.2, 21.42], [-2.1, 6.31, 21.42], [-1.88, 6.36, 24.54], [-4.19, 4.22, 24.38], [-4.15, 4.09, 27.5], [-2.0, 6.31, 27.33], [-2.1, 10.68, 6.7], [-4.2, 8.29, 6.53], [-4.21, 8.5, 9.36], [-2.1, 10.41, 9.48], [-2.1, 10.51, 12.51], [-4.2, 8.41, 12.51], [-4.2, 8.41, 15.48], [-2.1, 10.51, 15.48], [-2.1, 10.51, 18.45], [-4.2, 8.41, 18.45], [-4.2, 8.41, 21.42], [-2.1, 10.51, 21.42], [-1.86, 10.53, 24.77], [-4.2, 8.39, 24.33], [-4.13, 8.32, 27.79], [-1.98, 10.57, 27.59], [-6.3, 6.47, 6.7], [-4.2, 12.49, 6.53], [-0.0, 0.09, 9.36], [-6.3, 6.2, 9.48], [-6.31, 6.31, 12.51], [0.0, 0.0, 12.51], [0.0, 0.0, 15.48], [-6.31, 6.31, 15.48], [-6.31, 6.31, 18.45], [0.0, 0.0, 18.45], [0.0, 0.0, 21.42], [-6.31, 6.31, 21.42], [-6.09, 6.33, 24.26], [-0.0, 0.02, 24.36], [-4.22, 12.56, 27.68], [-6.2, 6.35, 27.61], [2.1, 6.47, 6.7], [0.0, 4.08, 6.53], [-0.0, 4.3, 9.36], [2.1, 6.2, 9.48], [2.1, 6.31, 12.51], [0.0, 4.2, 12.51], [0.0, 4.2, 15.48], [2.1, 6.31, 15.48], [2.1, 6.31, 18.45], [0.0, 4.2, 18.45], [0.0, 4.2, 21.42], [2.1, 6.31, 21.42], [2.32, 6.34, 24.63], [0.01, 4.23, 24.3], [-0.27, 4.14, 27.79], [2.32, 6.28, 27.4], [-2.1, 2.27, 6.7], [0.0, 8.29, 6.53], [-0.0, 8.5, 9.36], [-2.1, 2.0, 9.48], [-2.1, 2.1, 12.51], [0.0, 8.41, 12.51], [0.0, 8.41, 15.48], [-2.1, 2.1, 15.48], [-2.1, 2.1, 18.45], [0.0, 8.41, 18.45], [0.0, 8.41, 21.42], [-2.1, 2.1, 21.42], [-1.85, 2.14, 24.44], [0.02, 8.42, 24.36], [0.16, 8.1, 27.99], [-2.02, 2.11, 27.19], [-1.47, 2.47, 47.23], [-0.36, 9.74, 46.8], [-0.42, 1.09, 46.69], [-1.78, 3.29, 46.17], [-3.0, 3.99, 46.2], [2.74, 7.18, 46.03], [1.46, 7.48, 46.25], [-1.36, 0.85, 45.05], [-1.46, 5.91, 45.26], [0.96, 3.57, 44.96], [0.85, 8.74, 45.04], [-0.98, 3.34, 45.03], [-1.04, 8.59, 44.89], [-0.53, 0.68, 43.99], [-3.49, 2.18, 44.14], [-0.65, 5.92, 44.19], [0.63, 5.35, 44.24], [-3.03, 4.66, 43.33], [1.19, 7.86, 43.33], [-2.02, 2.94, 43.11], [2.15, 6.09, 43.21], [-1.03, 1.23, 42.83], [-1.09, 6.46, 42.97], [0.71, 3.18, 42.17], [-0.52, 3.82, 42.24], [0.7, 8.45, 42.18], [-0.54, 9.08, 42.22], [-2.98, 2.61, 41.42], [1.23, 5.76, 41.42], [-0.76, 5.5, 41.22], [3.44, 8.65, 41.22], [-2.75, 5.23, 41.03], [1.46, 8.38, 41.03], [-2.21, 2.58, 40.27], [-0.97, 1.95, 40.27], [1.99, 5.73, 40.27], [-0.97, 7.21, 40.27], [-0.46, 4.56, 39.5], [-0.46, 9.81, 39.5], [0.52, 2.8, 39.31], [0.52, 8.06, 39.31], [-2.7, 3.15, 39.12], [1.5, 6.31, 39.12], [-0.95, 5.13, 38.35], [-2.19, 5.75, 38.35], [3.25, 8.29, 38.35], [2.01, 8.91, 38.35], [-0.42, 2.47, 37.59], [-0.42, 7.73, 37.59], [1.8, 5.36, 37.4], [-2.4, 2.21, 37.4], [-0.19, 5.1, 37.2], [-0.19, 10.35, 37.2], [0.35, 2.44, 36.45], [-2.62, 3.92, 36.44], [0.35, 7.7, 36.45], [1.59, 7.07, 36.44], [-2.1, 6.53, 35.68], [-2.1, 1.27, 35.68], [-1.12, 4.77, 35.48], [3.08, 7.92, 35.48], [-0.14, 3.02, 35.29], [-0.14, 8.27, 35.29], [1.6, 5.01, 34.56], [0.36, 5.61, 34.5], [-2.58, 1.88, 34.57], [-3.83, 2.46, 34.49], [-2.05, 4.45, 33.75], [2.11, 7.61, 33.7], [0.14, 7.34, 33.59], [0.2, 2.09, 33.56], [-1.83, 7.07, 33.41], [-1.8, 1.86, 33.41], [-1.32, 4.39, 32.58], [-0.06, 3.79, 32.5], [2.9, 7.59, 32.59], [-0.14, 9.01, 32.5], [0.38, 6.46, 31.78], [-3.88, 3.23, 31.82], [1.42, 4.84, 31.81], [-2.88, 1.57, 31.88], [-1.87, 4.89, 31.45], [2.55, 8.36, 31.5], [-0.22, 7.14, 30.68], [-1.55, 7.31, 30.54], [-0.68, 0.86, 30.82], [-1.58, 2.03, 30.61], [-1.63, 3.83, 29.87], [0.6, 7.67, 29.72], [-3.57, 3.93, 29.57], [-5.68, 4.58, 47.23], [-4.57, 11.84, 46.8], [-4.63, 3.19, 46.69], [-5.98, 5.39, 46.17], [-7.21, 6.1, 46.2], [-1.47, 9.28, 46.03], [-2.74, 9.58, 46.25], [-5.56, 2.96, 45.05], [-5.66, 8.01, 45.26], [-3.24, 5.67, 44.96], [-3.35, 10.84, 45.04], [-5.18, 5.44, 45.03], [3.16, 6.49, 44.89], [-4.74, 2.79, 43.99], [-7.69, 4.28, 44.14], [-4.86, 8.03, 44.19], [-3.57, 7.45, 44.24], [1.18, 2.56, 43.33], [-3.01, 9.96, 43.33], [-6.23, 5.04, 43.11], [-2.06, 8.19, 43.21], [-5.23, 3.33, 42.83], [-5.29, 8.56, 42.97], [-3.49, 5.28, 42.17], [-4.72, 5.92, 42.24], [-3.5, 10.55, 42.18], [-4.74, 11.18, 42.22], [-7.18, 4.71, 41.42], [-2.98, 7.86, 41.42], [-4.96, 7.6, 41.22], [-0.76, 10.75, 41.22], [1.46, 3.13, 41.03], [-2.75, 10.48, 41.03], [-6.42, 4.68, 40.27], [-5.18, 4.06, 40.27], [-2.21, 7.83, 40.27], [-5.18, 9.31, 40.27], [-4.66, 6.66, 39.5], [3.75, 7.71, 39.5], [-3.68, 4.91, 39.31], [-3.68, 10.16, 39.31], [-6.91, 5.26, 39.12], [-2.7, 8.41, 39.12], [-5.15, 7.24, 38.35], [-6.39, 7.86, 38.35], [-0.95, 10.39, 38.35], [-2.19, 11.01, 38.35], [-4.62, 4.58, 37.59], [-4.62, 9.83, 37.59], [-2.4, 7.47, 37.4], [-6.61, 4.31, 37.4], [-4.39, 7.2, 37.2], [4.02, 8.25, 37.2], [-3.86, 4.54, 36.45], [-6.82, 6.02, 36.44], [-3.86, 9.8, 36.45], [-2.62, 9.18, 36.44], [2.1, 4.42, 35.68], [-6.3, 3.37, 35.68], [-5.33, 6.87, 35.48], [-1.12, 10.03, 35.48], [-4.35, 5.12, 35.29], [-4.35, 10.38, 35.29], [-2.6, 7.11, 34.56], [-3.85, 7.69, 34.51], [-6.79, 3.97, 34.56], [-8.04, 4.56, 34.49], [-6.25, 6.55, 33.7], [-2.09, 9.68, 33.75], [-4.06, 9.41, 33.59], [-4.04, 4.21, 33.6], [2.37, 4.98, 33.42], [-6.01, 3.95, 33.42], [-5.54, 6.48, 32.53], [-4.29, 5.85, 32.47], [-1.41, 9.65, 32.54], [-4.32, 11.09, 32.55], [-3.91, 8.42, 31.87], [0.45, 1.06, 31.77], [-2.78, 6.84, 31.77], [-2.74, 11.86, 31.86], [-6.11, 6.99, 31.38], [-1.91, 10.24, 31.45], [-4.57, 8.71, 30.66], [-5.71, 9.45, 30.59], [-4.38, 3.8, 30.66], [-5.69, 4.25, 30.61], [-6.68, 5.76, 30.06], [-3.98, 8.15, 29.58], [0.07, 0.44, 29.64]], "relaxed_positions_A": [[-2.1, 6.47, 6.7], [-4.2, 4.08, 6.53], [-4.21, 4.3, 9.36], [-2.1, 6.2, 9.48], [-2.1, 6.31, 12.51], [-4.2, 4.2, 12.51], [-4.2, 4.2, 15.48], [-2.1, 6.31, 15.48], [-2.1, 6.31, 18.45], [-4.2, 4.2, 18.45], [-4.2, 4.2, 21.42], [-2.1, 6.31, 21.42], [-1.93, 6.27, 24.61], [-4.15, 4.21, 24.41], [-4.12, 4.03, 27.39], [-1.98, 6.26, 27.41], [-2.1, 10.68, 6.7], [-4.2, 8.29, 6.53], [-4.21, 8.5, 9.36], [-2.1, 10.41, 9.48], [-2.1, 10.51, 12.51], [-4.2, 8.41, 12.51], [-4.2, 8.41, 15.48], [-2.1, 10.51, 15.48], [-2.1, 10.51, 18.45], [-4.2, 8.41, 18.45], [-4.2, 8.41, 21.42], [-2.1, 10.51, 21.42], [-1.91, 10.4, 24.74], [-4.14, 8.38, 24.38], [-4.11, 8.24, 27.87], [-1.98, 10.51, 27.57], [-6.3, 6.47, 6.7], [-4.2, 12.49, 6.53], [-0.0, 0.09, 9.36], [-6.3, 6.2, 9.48], [-6.31, 6.31, 12.51], [0.0, 0.0, 12.51], [0.0, 0.0, 15.48], [-6.31, 6.31, 15.48], [-6.31, 6.31, 18.45], [0.0, 0.0, 18.45], [0.0, 0.0, 21.42], [-6.31, 6.31, 21.42], [-6.18, 6.27, 24.24], [0.07, -0.02, 24.44], [-4.13, 12.43, 27.33], [-6.18, 6.32, 27.53], [2.1, 6.47, 6.7], [0.0, 4.08, 6.53], [-0.0, 4.3, 9.36], [2.1, 6.2, 9.48], [2.1, 6.31, 12.51], [0.0, 4.2, 12.51], [0.0, 4.2, 15.48], [2.1, 6.31, 15.48], [2.1, 6.31, 18.45], [0.0, 4.2, 18.45], [0.0, 4.2, 21.42], [2.1, 6.31, 21.42], [2.24, 6.18, 24.66], [0.05, 4.2, 24.38], [-0.22, 4.12, 27.83], [2.29, 6.25, 27.43], [-2.1, 2.27, 6.7], [0.0, 8.29, 6.53], [-0.0, 8.5, 9.36], [-2.1, 2.0, 9.48], [-2.1, 2.1, 12.51], [0.0, 8.41, 12.51], [0.0, 8.41, 15.48], [-2.1, 2.1, 15.48], [-2.1, 2.1, 18.45], [0.0, 8.41, 18.45], [0.0, 8.41, 21.42], [-2.1, 2.1, 21.42], [-1.94, 2.04, 24.53], [0.07, 8.4, 24.38], [0.21, 8.09, 27.99], [-2.02, 2.04, 27.31], [-1.55, 2.51, 47.29], [-0.44, 9.77, 46.87], [-0.5, 1.12, 46.76], [-1.85, 3.33, 46.24], [-3.08, 4.03, 46.26], [2.66, 7.22, 46.09], [1.39, 7.52, 46.31], [-1.43, 0.89, 45.12], [-1.53, 5.95, 45.33], [0.89, 3.6, 45.03], [0.78, 8.78, 45.11], [-1.05, 3.38, 45.1], [-1.12, 8.63, 44.96], [-0.61, 0.72, 44.06], [-3.56, 2.22, 44.2], [-0.73, 5.96, 44.25], [0.56, 5.39, 44.3], [-3.1, 4.7, 43.39], [1.12, 7.9, 43.4], [-2.1, 2.98, 43.18], [2.07, 6.12, 43.27], [-1.1, 1.27, 42.89], [-1.16, 6.5, 43.03], [0.64, 3.21, 42.24], [-0.59, 3.86, 42.3], [0.63, 8.49, 42.25], [-0.61, 9.11, 42.29], [-3.05, 2.64, 41.48], [1.15, 5.8, 41.48], [-0.83, 5.53, 41.29], [3.37, 8.69, 41.29], [-2.82, 5.27, 41.09], [1.38, 8.42, 41.09], [-2.29, 2.61, 40.33], [-1.04, 1.99, 40.33], [1.92, 5.77, 40.33], [-1.04, 7.24, 40.33], [-0.53, 4.59, 39.57], [-0.53, 9.85, 39.57], [0.45, 2.84, 39.37], [0.45, 8.09, 39.37], [-2.78, 3.19, 39.18], [1.43, 6.34, 39.18], [-1.02, 5.17, 38.41], [-2.26, 5.79, 38.41], [3.18, 8.32, 38.41], [1.94, 8.94, 38.41], [-0.49, 2.51, 37.66], [-0.49, 7.76, 37.66], [1.73, 5.4, 37.46], [-2.48, 2.25, 37.46], [-0.26, 5.13, 37.27], [-0.26, 10.39, 37.27], [0.27, 2.48, 36.51], [-2.69, 3.96, 36.51], [0.27, 7.73, 36.51], [1.52, 7.11, 36.51], [-2.17, 6.56, 35.74], [-2.17, 1.31, 35.74], [-1.2, 4.81, 35.55], [3.01, 7.96, 35.55], [-0.22, 3.05, 35.36], [-0.22, 8.31, 35.36], [1.53, 5.06, 34.62], [0.29, 5.67, 34.59], [-2.67, 1.92, 34.63], [-3.92, 2.51, 34.59], [-2.13, 4.49, 33.84], [2.04, 7.66, 33.79], [0.06, 7.38, 33.61], [0.12, 2.13, 33.63], [-1.91, 7.11, 33.47], [-1.9, 1.92, 33.5], [-1.4, 4.45, 32.67], [-0.13, 3.85, 32.61], [2.84, 7.64, 32.67], [-0.22, 9.06, 32.58], [0.34, 6.52, 31.84], [-3.92, 3.25, 31.93], [1.33, 4.86, 31.83], [-2.92, 1.59, 31.92], [-1.94, 4.96, 31.54], [2.48, 8.41, 31.59], [-0.25, 7.22, 30.72], [-1.58, 7.39, 30.62], [-0.64, 0.96, 30.99], [-1.55, 2.11, 30.76], [-1.62, 3.87, 29.91], [0.57, 7.73, 29.77], [-3.56, 3.91, 29.67], [-5.75, 4.61, 47.29], [-4.64, 11.88, 46.87], [-4.7, 3.22, 46.76], [-6.05, 5.43, 46.24], [-7.28, 6.13, 46.26], [-1.54, 9.32, 46.09], [-2.81, 9.62, 46.31], [-5.63, 2.99, 45.12], [-5.73, 8.05, 45.33], [-3.31, 5.7, 45.03], [-3.43, 10.88, 45.11], [-5.25, 5.48, 45.1], [3.09, 6.53, 44.96], [-4.81, 2.82, 44.06], [-7.76, 4.32, 44.2], [-4.93, 8.06, 44.25], [-3.64, 7.49, 44.3], [1.1, 2.6, 43.39], [-3.08, 10.0, 43.4], [-6.3, 5.08, 43.18], [-2.13, 8.22, 43.27], [-5.3, 3.37, 42.89], [-5.37, 8.6, 43.03], [-3.57, 5.32, 42.24], [-4.79, 5.96, 42.3], [-3.57, 10.59, 42.25], [-4.81, 11.21, 42.29], [-7.25, 4.75, 41.48], [-3.05, 7.9, 41.48], [-5.04, 7.64, 41.29], [-0.83, 10.79, 41.29], [1.38, 3.16, 41.09], [-2.82, 10.52, 41.09], [-6.49, 4.71, 40.33], [-5.25, 4.09, 40.33], [-2.29, 7.87, 40.33], [-5.25, 9.35, 40.33], [-4.73, 6.7, 39.57], [3.67, 7.75, 39.57], [-3.76, 4.94, 39.37], [-3.76, 10.2, 39.37], [-6.98, 5.29, 39.18], [-2.78, 8.44, 39.18], [-5.23, 7.27, 38.41], [-6.47, 7.89, 38.41], [-1.02, 10.42, 38.41], [-2.26, 11.04, 38.41], [-4.69, 4.61, 37.66], [-4.69, 9.87, 37.66], [-2.48, 7.5, 37.46], [-6.68, 4.35, 37.46], [-4.46, 7.23, 37.27], [3.94, 8.28, 37.27], [-3.93, 4.58, 36.51], [-6.89, 6.06, 36.51], [-3.93, 9.83, 36.51], [-2.69, 9.21, 36.51], [2.03, 4.46, 35.74], [-6.38, 3.41, 35.74], [-5.4, 6.91, 35.55], [-1.2, 10.06, 35.55], [-4.42, 5.16, 35.36], [-4.42, 10.41, 35.36], [-2.67, 7.15, 34.61], [-3.91, 7.75, 34.6], [-6.87, 4.0, 34.62], [-8.11, 4.6, 34.63], [-6.31, 6.61, 33.78], [-2.16, 9.72, 33.83], [-4.13, 9.45, 33.61], [-4.12, 4.23, 33.63], [2.28, 5.02, 33.48], [-6.09, 3.98, 33.49], [-5.63, 6.49, 32.58], [-4.37, 5.88, 32.55], [-1.48, 9.72, 32.61], [-4.4, 11.13, 32.63], [-3.98, 8.42, 31.95], [0.34, 1.08, 32.08], [-2.83, 6.84, 31.8], [-2.83, 11.96, 31.86], [-6.23, 6.94, 31.43], [-1.99, 10.32, 31.54], [-4.66, 8.66, 30.73], [-5.77, 9.43, 30.64], [-4.38, 3.82, 30.73], [-5.67, 4.31, 30.7], [-6.64, 5.76, 29.95], [-4.09, 8.0, 29.69], [0.17, 0.51, 29.91]], "largest_force_eV_per_A": 0.16}, "notes_on_the_results": {"warnings": ["GaBO₃'s bare levels, and so the dipole, are those of its partly filled plane, and may be far from a real surface's. So may the line-up, where the crystals hardly bond.", "The joined cell has next to no gap in r²SCAN, so the offsets depend on how the states there are filled.", "The joined cell has rearranged, moving an atom of O in GaBO₃ by 1.3 Å, and another search could end elsewhere.", "Alone, the slab of GaBO₃ has rearranged, moving an atom of O by 2.1 Å. Its bare levels are that slab's, and the work is measured against it."]}, "run_times": ["structure search with the learned potential PET-MAD and D3 (260 atoms): 973 s on 16 vCPUs (AMD EPYC).", "r²SCAN+rVV10 potentials and edges of a bulk crystal in our DFT code, 2 runs (2 to 10 atoms): 3 to 4 s each on 16 vCPUs (AMD EPYC).", "HSE06 band edges of a bulk crystal in our DFT code, 2 runs (2 to 10 atoms): 5 to 15 s each on 16 vCPUs (AMD EPYC, Intel Xeon).", "r²SCAN+rVV10 relaxation of a slab in our DFT code, 3 runs (80 to 260 atoms): 81 to 3,103 s each on 16 vCPUs (AMD EPYC, Intel Xeon).", "r²SCAN+rVV10 single point of a slab in our DFT code, 3 runs (80 to 260 atoms): 67 to 299 s each on 16 vCPUs (Intel Xeon)."]}